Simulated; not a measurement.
{"formula": "FrLiZnPo2", "space_group": "I-4m2", "property": "band gap", "method": {"name": "HSE06, without phonons or spin–orbit coupling, but for the values that name the coupling", "program": "dft", "known_error": "We have no test against measurement on compounds of Po or At, and in our tests on 56 of Tl, Pb or Bi, HSE06 without spin–orbit coupling missed the measured gap by 0.5 eV on average, and was usually too wide."}, "notes": ["The change that spin–orbit coupling makes to the gap is from HSE06 made self-consistent with it.", "The gap with the coupling is the one to compare with measurement.", "In our tests on 16 gaps under 4 eV, HSE06 with the coupling was 0.2 eV narrower than measured on average, and it can be 1 eV narrower in an ionic crystal.", "The remaining notes are on the crystal's structure and ground state.", "Nearly all the compounds of Fr and Po from which the hull is built are copies of like elements' compounds, so a missing competing phase is likelier than usual.", "The ground state's two gaps alone don't show whether spin–orbit coupling has inverted the bands."], "caution": "Some of these results are doubtful; see the notes after them.", "structure": {"cell": {"a": 4.593, "c": 15.978}, "sites": [["Fr", "2a", 0, 0, 0], ["Li", "2c", 0, 0.5, 0.25], ["Zn", "2d", 0, 0.5, 0.75], ["Po", "4e", 0, 0, 0.3521]], "relaxed_in": "r²SCAN+rVV10", "starting_structure": "a guess, made by putting other elements into another crystal's structure, with its cell estimated from like compounds, by learned potentials and a fit to DFT's volumes"}, "values": {"band_gap_eV": 1.34, "gap_type": "direct", "valence_top_at": "Γ", "conduction_bottom_at": "Γ", "least_direct_gap_eV": 1.34, "band_gap_with_spin_orbit_eV": 0.49, "least_direct_gap_with_spin_orbit_eV": 0.49}, "ground_state": {"method": "r²SCAN+rVV10", "program": "dft", "energy_above_hull_meV_per_atom": 0, "band_gap_eV": 1.05, "band_gap_with_spin_orbit_eV": 0.32, "magnetic_order": "none"}, "notes_on_the_results": {"notes": ["In so narrow a gap the coupling may have inverted the bands, which this calculation doesn't check."]}, "run_times": {"this_property": ["HSE06 single point with band energies (5 atoms, 147 k-points, bands at 2 k-points): 24 s on 16 vCPUs (AMD EPYC).", "HSE06+SOC single point (5 atoms, 147 k-points): 94 min on 32 vCPUs (Intel Xeon).", "Together these used 50 vCPU-hours."]}}